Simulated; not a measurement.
{"material": "Pm-3m SrTl(111) on R-3 CrCl₃(0001)", "family": "metals on semiconductors and insulators", "design": {"substrate": "CrCl3", "film": "SrTl", "fit": 1}, "method": "One abrupt interface between two stoichiometric slabs in vacuum, at 0 K, with the film strained to the substrate. Indices are on the axes of each space group's standard setting. Each crystal was relaxed beforehand in r²SCAN+rVV10 in VASP. The learned potential PET-MAD ranked its faces and endings, and with D3 chose the arrangement, and but for magnetic metals and some other magnets set the film's thinning and inner displacements and each slab's far face, which DFT holds as they are. r²SCAN+rVV10 in our DFT code (PAW, 480 eV, dipole correction) relaxed up to 6 Å on each side of the interface, and the same atoms of each slab alone, for up to three pairs of endings. The values are those of the pair with the highest work of separation less the cost of its two cuts, which is the potential's less what the bare slabs gain in DFT. Band edges are those of the unstrained bulk crystals in HSE06, plus any spin–orbit shift from r²SCAN in VASP, lined up by the atoms' potentials in each slab's middle, and followed to the interface along any field there.", "check_against_measurements": {"summary": "The barriers were compared with published measurements on 249 pairs, whatever face was measured and with a pair's two barriers related by its measured gap, and were 0.45 eV off for electrons and 0.53 for holes (root mean square), with the largest misses on wide gaps. Their differences between two substrates under one metal beat predicting none, though for electrons only narrowly without the gaps of over 5 eV, but those between two metals on one substrate didn't: they were 0.44 eV off against 0.38, though 70% of those measured at 0.2 eV or more had the right sign. The works were compared with those of 62 pairs, mostly from liquid drops on ceramics or glass and then raised by 28% (the median by which the solid metals' calculated surface energies exceed their liquids' measured surface tensions), and were 0.76 J/m² too high on average, most of all on nitrides, SiC and diamond, and their differences were worse than predicting none (1.04 against 0.54 J/m²). The dipole is unchecked. Where two metals' barriers were calculated to differ by 0.65 eV or more, the measured difference was typically a third of that, so a ranking of metals is the calculation's, and may not hold in real contacts. The 25 electron barriers that were calculated at 0.6 eV or less, with 1.5 eV or more for holes, were 0.5 eV too low on average. About a fifth of the library was added after this comparison: most of its magnets, ordered alloys and semimetals, every crystal of over 24 atoms, and those with Pr, Nd or a noble gas. Eleven electron barriers with those metals, seven of them Cr's, were then 0.77 eV off, or 0.43 without Cr on BN, which was 2.2 eV too low. Three more were stopped unfinished.", "properties": {"electron barrier": {"bar": "missed, with an error in a change of substrate of 0.63 eV, against a bar of 0.40 and 1.31 for predicting no change", "least_change_taken_as_resolved": "0.65 eV"}, "hole barrier": {"bar": "missed, with an error in a change of substrate of 0.80 eV, against a bar of 0.40 and 1.71 for predicting no change", "least_change_taken_as_resolved": "0.8 eV"}}, "failed": {"a barrier's change between two metals on one substrate": "an error of 0.44 eV, against a bar of 0.40 and 0.38 for predicting no change", "work of separation": "an error in a change of 1.04 J/m², against a bar of 0.45 and 0.54 for predicting no change"}}, "known_limit": "Against measurements of liquid metals on crystals with a gap, this method's works of separation did worse than predicting no change. They are those of ideal, clean faces, and can be many times the measured ones, above all on diamond, SiC and nitrides. Our DFT code often warns that a k-mesh, which is shifted off Γ, lacks the crystal's symmetry. For 107 bulk crystals with that warning, the HSE06 gaps were within 0.1 eV of VASP's. Its effect on the slabs is untested.", "warnings": ["HSE06 can miss a magnet's gap by over 1 eV. It makes those of iron(III)'s and chromium(III)'s oxides too wide, and those of manganese(II)'s compounds too narrow.", "Nothing tests how far the two crystals would react in time, or whether this interface could be grown. Other faces, endings or oxygen contents can give very different values."], "substrate": {"formula": "CrCl3", "space_group": "R-3", "lattice_lengths_A": [5.952, 5.952, 17.203], "face": "(0001)", "cells_in_the_ending": 1, "outer_planes_before_relaxing": "Cl₃, Cr₂ at 1.3 Å, Cl₃ at 2.7 Å", "on_the_relaxed_bare_face": "each element's outermost atom lies at a depth of 0.0 Å for Cl and 1.3 Å for Cr", "hse06_gap_eV": 3.91, "r2scan_rvv10_gap_without_spin_orbit_coupling_eV": 2.43, "spin_orbit_coupling_included": false, "bare_ionisation_energy_eV": 8.34, "bare_electron_affinity_eV": 4.43}, "film": {"formula": "SrTl", "space_group": "Pm-3m", "lattice_lengths_A": [4.033, 4.033, 4.033], "face": "(111)", "cells_in_the_ending": 1, "outer_planes_before_relaxing": "Sr, Tl at 1.2 Å, Sr at 2.3 Å", "on_the_relaxed_bare_face": "each element's outermost atom lies at a depth of 0.0 Å for Sr and 1.0 Å for Tl", "note": "The lattice lengths are the unstrained crystal's, and the bare levels the strained film's.", "bare_work_function_eV": 2.59}, "fit": "1 cell of SrTl(111) on 1 of CrCl₃(0001), with [1-10] along [2-1-10], in 30.7 Å² and 42 atoms; the film is strained by +4.3% and +4.3% in the plane and −1.5% along its normal", "values": {"electron_barrier_eV": 1.05, "hole_barrier_eV": 2.86, "work_of_separation_J_per_m2": 1.06, "shortest_distance_across_A": 2.84, "interface_dipole_eV": -2.89}, "standard_errors": {}, "definitions": {"electron_barrier_eV": "The substrate's conduction edge less the Fermi level.", "hole_barrier_eV": "The Fermi level less the substrate's valence edge.", "work_of_separation_J_per_m2": "The energy to part the interface into two relaxed slabs, with the film still strained.", "shortest_distance_across_A": "The shortest distance between an atom of the substrate and one of the film.", "interface_dipole_eV": "How far joining raises the film's levels against the substrate's, from where a common vacuum level puts them."}, "search": ["the learned potential PET-MAD, with D3's dispersion, relaxed 32 placings of 2 pairs of endings, and has a work of separation of 0.47 J/m² for this one", "CrCl₃ ends, before relaxing and in one cell of its face, in Cl₃, Cr₂ at 1.3 Å, Cl₃ at 2.7 Å", "SrTl ends, before relaxing and in one cell of its face, in Sr, Tl at 1.2 Å, Sr at 2.3 Å", "the potential has no spin, and was given Al in place of Cr", "in the search, magnetic CrCl₃ kept its bulk's structure throughout"], "other_endings": ["in the same DFT with SrTl ending in Tl, Sr at 1.2 Å, Tl at 2.3 Å, which ranks 0.23 J/m² behind: electron barrier 1.02 eV, hole barrier 2.89 eV, dipole −2.05 eV and work of separation 0.84 J/m², with a bare work function of 3.40 eV for SrTl and Sr–Cl nearest across (its joined cell's furthest atom, of Sr, moved 0.77 Å)"], "bonding": "shortest distance across 2.84 Å (Sr–Cl, the film's atom first); contacts within 1.17 times their covalent radii and 0.7 Å of both atoms' shortest: Sr–Cl 9.8 per nm² at 2.84–2.91 Å", "magnetism": ["bulk CrCl₃ is ferromagnetic, with 3.0 µB on Cr and 3.0 µB for each formula unit, which came lowest from 8 collinear starts in VASP's r²SCAN before it was relaxed, though another nearly ties with it; longer and non-collinear orders weren't tried, and the real crystal's may differ", "in our DFT code's spheres, which differ from VASP's, its magnetic atoms nearest the interface have 2.9 to 3.1 µB on Cr, against 2.7 µB on Cr at the bare face; inside the slab they have 2.7 µB on Cr", "with spins started as in the bulk, the joined cell has 27.0 µB, and its parts 24.0"], "moments_of_the_structures_atoms_bohr_magnetons": [-0.01, -0.01, -0.01, 2.7, 2.7, -0.01, -0.01, -0.01, -0.01, -0.01, -0.01, 2.7, 2.7, -0.01, -0.01, -0.01, -0.01, -0.01, -0.01, 2.7, 2.7, -0.01, -0.01, -0.01, 0.01, -0.01, 0.0, 2.94, 3.14, -0.0, 0.01, 0.02, 0.19, 0.07, -0.16, 0.04, 0.31, 0.05, -0.2, 0.07, 0.32, 0.03], "structure": {"cell_A": [[5.952, 0.0, 0.0], [2.976, 5.154, 0.0], [0.0, 0.0, 46.08]], "symbols": "Cl Cl Cl Cr Cr Cl Cl Cl Cl Cl Cl Cr Cr Cl Cl Cl Cl Cl Cl Cr Cr Cl Cl Cl Cl Cl Cl Cr Cr Cl Cl Cl Tl Sr Tl Sr Tl Sr Tl Sr Tl Sr", "substrate_atoms": 32, "positions_from_the_learned_potential_A": [[2.1, 3.44, 6.8], [4.91, 1.62, 6.8], [1.92, 0.1, 6.8], [2.98, 1.72, 8.13], [2.98, 5.15, 8.13], [3.86, 3.43, 9.46], [4.02, 0.1, 9.46], [1.05, 1.62, 9.46], [5.07, 1.72, 12.53], [4.91, 5.06, 12.53], [7.88, 3.53, 12.53], [5.95, 0.0, 13.86], [5.95, 3.44, 13.87], [6.83, 1.71, 15.2], [4.02, 3.53, 15.2], [7.0, 5.06, 15.2], [2.1, 0.0, 18.27], [1.93, 3.34, 18.27], [4.9, 1.81, 18.27], [5.95, 3.44, 19.6], [2.98, 1.72, 19.6], [6.83, 5.15, 20.93], [7.0, 1.82, 20.93], [4.03, 3.34, 20.93], [2.1, 3.44, 24.0], [4.91, 1.62, 24.0], [1.92, 0.1, 24.0], [2.98, 1.72, 25.33], [2.98, 5.15, 25.34], [3.86, 3.43, 26.67], [4.02, 0.1, 26.67], [1.05, 1.62, 26.67], [6.12, 3.43, 39.28], [3.14, 1.7, 38.48], [3.14, 5.14, 37.58], [6.1, 3.42, 36.04], [3.13, 1.7, 34.95], [3.12, 5.13, 33.87], [6.1, 3.41, 32.6], [3.13, 1.71, 31.55], [3.13, 5.15, 30.4], [6.09, 3.42, 29.19]], "relaxed_positions_A": [[2.1, 3.44, 6.8], [4.91, 1.62, 6.8], [1.92, 0.1, 6.8], [2.98, 1.72, 8.13], [2.98, 5.15, 8.13], [3.86, 3.43, 9.46], [4.02, 0.1, 9.46], [1.05, 1.62, 9.46], [5.07, 1.72, 12.53], [4.91, 5.06, 12.53], [7.88, 3.53, 12.53], [5.95, 0.0, 13.86], [5.95, 3.44, 13.87], [6.83, 1.71, 15.2], [4.02, 3.53, 15.2], [7.0, 5.06, 15.2], [2.1, 0.0, 18.27], [1.93, 3.34, 18.27], [4.9, 1.81, 18.27], [5.95, 3.44, 19.6], [2.98, 1.72, 19.6], [6.83, 5.15, 20.93], [7.0, 1.82, 20.93], [4.03, 3.34, 20.93], [2.05, 3.35, 24.03], [4.99, 1.64, 24.05], [2.01, 0.04, 24.05], [2.99, 1.71, 25.33], [3.0, 5.15, 25.33], [3.86, 3.45, 26.8], [4.04, 0.16, 26.85], [1.12, 1.63, 26.93], [6.09, 3.44, 39.21], [3.11, 1.71, 38.41], [3.11, 5.14, 37.51], [6.07, 3.42, 35.97], [3.09, 1.71, 34.88], [3.1, 5.14, 33.86], [6.09, 3.44, 32.41], [3.08, 1.72, 31.49], [3.05, 5.15, 30.41], [5.98, 3.47, 28.79]], "largest_force_eV_per_A": 0.079}, "notes_on_the_results": {"warnings": ["Real CrCl₃ is an antiferromagnet, whose ferromagnetic layers alternate in direction."]}, "run_times": ["structure search with the learned potential PET-MAD and D3 (42 atoms): 112 s on 16 vCPUs (Intel Xeon).", "r²SCAN+rVV10 potentials and edges of a bulk crystal in our DFT code (8 atoms): 11 s on 16 vCPUs (AMD EPYC).", "HSE06 band edges of a bulk crystal in our DFT code (8 atoms): 15 s on 16 vCPUs (AMD EPYC).", "r²SCAN+rVV10 relaxation of a slab in our DFT code, 5 runs (10 to 42 atoms): 20 to 566 s each on 16 vCPUs (AMD EPYC, Intel Xeon).", "r²SCAN+rVV10 single point of a slab in our DFT code, 5 runs (10 to 42 atoms): 11 to 264 s each on 16 vCPUs (AMD EPYC, Intel Xeon)."]}